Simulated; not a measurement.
{"material": "amorphous Si₅₈Ta₃₂Mg₁₀ oxide", "family": "silicate, aluminate and oxynitride glasses", "design": {"Al": 0, "Mg": 10, "Sr": 0, "La": 0, "Y": 0, "Sc": 0, "Ta": 32, "Ti": 0, "nitrogen": 0}, "nominal_atomic_percent": {"Si": 18.95, "Ta": 10.46, "Mg": 3.27, "O": 67.32}, "method": "One small cell of this glass, which a learned potential quenched from the melt. r²SCAN in the DFT code relaxed the atoms without spin, in a cell whose volume the potential had set, and HSE06 was run on the result. A gap lies between a cell's highest filled and lowest empty levels at Γ, so tail and defect states count. The formation energy is from the elements' crystals and O₂ and N₂ molecules, with no correction. The quench is many orders of magnitude faster than any real melt's, and the glass has no hydrogen or pores, so a deposited film may be denser or lighter. This composition may crystallise or unmix when it is really melted.", "check_against_measurements": "None of these values has been checked against measurements.", "atoms_in_the_cell": {"Mg": 3, "O": 53, "Si": 15, "Ta": 8}, "shows_crystalline_order": false, "formation_energy_ev_per_atom": -2.912, "r2scan_gap_ev": 3.74, "hse06_gap_ev": 4.916, "relaxation": {"converged": true, "steps": 10, "energy_change_ev": -0.254, "largest_force_left_ev_per_angstrom": 0.015}, "structure_from_the_learned_potential": {"cubic_cell_side_angstrom": 10.607, "positions_angstrom": {"Mg": [[10.023, 9.211, 5.277], [10.09, 1.485, 0.342], [6.156, 5.886, 3.908]], "O": [[8.808, 7.6, 1.689], [1.861, 1.968, 7.643], [9.786, 2.3, 4.393], [0.447, 5.042, 1.688], [7.432, 2.482, 5.5], [1.669, 7.236, 8.059], [1.382, 3.382, 3.442], [3.741, 7.969, 6.751], [10.18, 7.691, 9.549], [0.764, 2.864, 0.153], [3.042, 10.123, 0.972], [6.589, 7.9, 4.029], [9.862, 9.886, 0.443], [4.34, 2.441, 6.949], [6.603, 7.799, 0.292], [4.62, 6.072, 5.106], [8.108, 5.457, 0.146], [7.49, 5.439, 5.242], [3.657, 0.717, 9.081], [10.548, 0.642, 2.326], [9.512, 1.408, 6.848], [7.315, 3.445, 2.917], [3.629, 3.316, 9.218], [2.832, 4.402, 0.765], [6.779, 9.775, 5.551], [5.429, 10.277, 0.002], [7.418, 9.863, 1.672], [6.754, 5.83, 2.092], [4.628, 5.429, 7.455], [0.867, 5.366, 9.721], [1.873, 6.201, 3.514], [9.955, 9.448, 7.3], [9.371, 3.912, 6.467], [1.937, 9.775, 7.338], [0.694, 0.349, 5.25], [10.011, 6.148, 7.488], [10.568, 0.486, 9.114], [5.249, 3.592, 4.464], [4.019, 1.888, 0.789], [2.722, 8.618, 3.185], [1.367, 7.997, 5.488], [2.57, 0.684, 3.325], [8.706, 7.74, 5.664], [0.184, 8.432, 3.325], [4.864, 9.842, 2.869], [10.254, 5.36, 4.26], [5.521, 3.879, 0.442], [6.267, 1.213, 3.643], [8.652, 9.94, 3.799], [6.269, 7.463, 6.756], [8.32, 2.54, 0.468], [7.711, 9.675, 9.518], [2.427, 4.267, 5.739]], "Si": [[6.574, 2.706, 4.158], [1.59, 7.734, 3.865], [4.809, 6.781, 6.566], [3.97, 3.411, 0.187], [0.868, 4.93, 3.247], [7.593, 6.731, 1.047], [4.01, 0.443, 0.039], [6.749, 9.419, 0.213], [3.382, 2.076, 8.211], [1.193, 4.365, 0.383], [0.375, 6.514, 8.721], [7.126, 8.169, 5.581], [2.177, 8.249, 6.931], [3.271, 10.017, 2.601], [9.014, 2.504, 5.799]], "Ta": [[0.824, 1.539, 3.695], [6.6, 9.979, 3.616], [9.471, 9.33, 2.193], [9.547, 9.422, 9.154], [0.62, 0.603, 7.271], [7.305, 3.937, 1.066], [4.144, 4.159, 6.014], [9.2, 5.676, 5.787]]}}, "structure_relaxed_by_dft": {"cubic_cell_side_angstrom": 10.607, "positions_angstrom": {"Mg": [[10.009, 9.22, 5.267], [10.064, 1.52, 0.363], [6.159, 5.927, 3.892]], "O": [[8.78, 7.571, 1.683], [1.912, 1.897, 7.575], [9.791, 2.293, 4.468], [0.42, 5.083, 1.656], [7.456, 2.582, 5.568], [1.662, 7.115, 7.977], [1.306, 3.392, 3.397], [3.728, 7.956, 6.675], [10.293, 7.759, 9.57], [0.739, 2.871, 0.164], [3.066, 10.09, 0.998], [6.577, 7.94, 4.028], [9.81, 9.956, 0.479], [4.416, 2.417, 7.008], [6.59, 7.792, 0.269], [4.657, 6.026, 5.101], [8.091, 5.442, 0.141], [7.498, 5.436, 5.262], [3.632, 0.667, 9.098], [10.494, 0.712, 2.353], [9.559, 1.495, 6.953], [7.39, 3.5, 2.933], [3.565, 3.268, 9.232], [2.807, 4.392, 0.766], [6.834, 9.82, 5.533], [5.446, 10.282, 0.009], [7.426, 9.83, 1.665], [6.703, 5.832, 2.077], [4.605, 5.441, 7.46], [0.823, 5.34, 9.7], [1.871, 6.176, 3.511], [9.867, 9.502, 7.293], [9.462, 3.982, 6.474], [1.88, 9.7, 7.354], [0.645, 0.313, 5.26], [9.872, 6.232, 7.55], [0.041, 0.443, 9.141], [5.275, 3.554, 4.437], [3.998, 1.867, 0.792], [2.768, 8.604, 3.221], [1.328, 7.976, 5.458], [2.518, 0.665, 3.328], [8.697, 7.768, 5.626], [0.215, 8.42, 3.272], [4.856, 9.927, 2.941], [10.196, 5.402, 4.204], [5.492, 3.859, 0.428], [6.441, 1.243, 3.653], [8.682, 9.911, 3.778], [6.258, 7.491, 6.726], [8.282, 2.556, 0.46], [7.736, 9.665, 9.518], [2.547, 4.147, 5.742]], "Si": [[6.654, 2.76, 4.177], [1.599, 7.722, 3.841], [4.812, 6.763, 6.544], [3.937, 3.39, 0.19], [0.822, 4.942, 3.218], [7.546, 6.708, 1.033], [4.008, 0.422, 0.052], [6.753, 9.405, 0.195], [3.414, 2.03, 8.214], [1.171, 4.366, 0.372], [0.346, 6.503, 8.708], [7.124, 8.199, 5.565], [2.16, 8.187, 6.898], [3.267, 10.026, 2.63], [9.044, 2.558, 5.868]], "Ta": [[0.793, 1.546, 3.709], [6.617, 10.009, 3.612], [9.461, 9.268, 2.176], [9.58, 9.437, 9.15], [0.625, 0.583, 7.256], [7.271, 3.928, 1.061], [4.248, 4.113, 6.036], [9.197, 5.711, 5.785]]}}, "run_times": ["a learned potential's quench at 7 K/ps in LAMMPS, 4 melts to a run, 4 runs (401 atoms): 3,547 to 3,625 s each on 4 vCPUs (AMD EPYC).", "a learned potential's quench of 6 small cells in LAMMPS (79 atoms): 180 s on 4 vCPUs (AMD EPYC).", "r²SCAN relaxation, 6 runs (77 to 79 atoms): 29 to 68 s each on 16 vCPUs (AMD EPYC, Intel Xeon).", "r²SCAN single point, 6 runs (77 to 79 atoms): 5 to 9 s each on 16 vCPUs (AMD EPYC, Intel Xeon).", "HSE06 single point, 6 runs (77 to 79 atoms): 16 to 26 s each on 16 vCPUs (AMD EPYC, Intel Xeon)."]}